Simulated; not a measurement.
{"series": "Thermal ALD from TiI4 and Al(CH3CH(CH2)CH3)3", "what_changes": "the film or its face", "about": "These values are gathered from the members' own records, and the series may have further members that aren't given here. A pair of members is compared in the methods that have both. The methods disagree on it if two put it in opposite orders, each by more than any stated margin, and it's otherwise too close to tell if one is within that margin. Signs are counted likewise. A percentage is null where the mean size is within the margin. Agreement between methods doesn't show that they're right.", "quantities": [{"quantity": "the width of the film's window of self-limited growth up to 400 °C, in K (25 for each temperature in it)", "methods_and_checks": ["Our own mean-field simulations of thermal ALD on one face of the film, every 25 °C from 50 to 650 °C, with rate constants from plane-wave DFT: rev-vdW-DF2's structures and vibrations, and each functional's single points. Doses are 10 Pa of the precursor for 2 s and 100 Pa of each co-reactant for 10 s. optB88-vdW is close kin to rev-vdW-DF2, and RPBE has no dispersion, which can give a molecule a false barrier to landing. The model has only the film's own surface and buries free carbon only where a quantity says so, so it can miss the decomposition that ends a real window. It assumes that by-products never return, so that an uphill cycle can run, that a dose of Si or B limits itself, and that just one layer of a compound film can react in a cycle, and mixes freely. It also assumes that H and a co-reactant's own species don't crowd the precursor's, though in DFT's layers they do. Many windows rest on that, so a note gives rev-vdW-DF2's value with shared crowding where it differs. Each cycle has its own list of steps, whose choice can change a carbon-bearing precursor's growth hundreds of times, and decide whether there is any. A full layer can jam, since a step's products need their whole size in it, which can give a false lack of growth. Growth can be very sensitive to those sizes: making one residue 7% smaller cut one cycle's a hundredfold, and giving fragments that differ only in H their own sizes, in place of one, moved some onsets by over 200 K, in several functionals alike. Growth counts as the film's where it's near its composition, the precursor doesn't go on depositing with its residues, and no one foreign solid stays favoured, with over one atom a nm² of its foreign elements on the face, through all the doses (in unlimited growth, the precursor's) of the last cycle, or of most of the last ones where they swing. One usually is after some dose, so a real film may be impure. Growth doesn't count as self-limited where a longer dose of the precursor, or of a co-reactant with Al or Zn, was found to raise the deposit steeply, to several layers. All four functionals put every checked deposition from a halide, a carbonyl or RuO4 too far uphill, by about half of its enthalpy's mean size, so a lack of growth, or etching, may be false even where they agree. This model missed our pass mark against published processes (70% of each outcome right, and temperatures within 50 K, better than guessing their median and 75% in order). So did an earlier version, whose cases guided its changes. It ran at its own doses, on flat faces, and is fitted to no case, but wasn't built blind to any. Growth counted, self-limited or not, at any temperature that the paper tried, unless one foreign solid stayed favoured. The figures are rev-vdW-DF2's. Its new cases are too few for a pass. Of 6 processes that grew the metal, it grew it in 3, but all of those are just old cases with one more dose. In 6 that grew an oxide or a nitride, it grew no metal, but nothing else either. For 7 precursors, its temperatures of decomposition were a mean 219 K from the published ones (42% of the absolute temperature; +162 K with its sign), or 120 K (23%; +40 K) if their carbon can become graphite, against 85 K for guessing their median. Many of the published ones are only upper bounds, and one is disputed. On the old cases, which are no test of the changes, it grew the metal in 19 of the 24 that did (RPBE in 4, and rev-vdW-DF2 in 2 if every adsorbate crowds every other), and wrongly in 3 of the 11 that didn't. It was off by 78 K (16%; +58 K) in 18 lowest reported temperatures of growth, against 47 K for guessing, and by 267 K (50%; +255 K) in 8 of decomposition, or 126 K (24%; +37 K) with graphite, against 86 K. Temperatures outside 50 to 650 °C count as those ends, and without graphite 9 of the 15 precursors didn't decompose below 650 °C. Most of the processes that grew the metal burn the ligands of Ru, Rh or Ir, and none confirms the model's growth from a chloride, or of a silicide or an aluminide. The model also missed our pass mark on published processes for Co, Cu, Ni, Pt, W and four nitrides, with no silicide or aluminide among them. They were listed beforehand, but the model was then changed after runs on closely related cycles, and a few weren't calculated. In rev-vdW-DF2 it grew the metal in 13 of 15 that did (7 if every adsorbate crowds every other, and 4 in RPBE), though two of those were only a Cu precursor's own decomposition. The count stayed at 13 until more of nitrogen's steps were added, which made it 14, but that came after these results had been seen, so the gain is no test. It grew the metal in just 2 of 12 more that had been set aside as poorer tests. It grew a conducting nitride in 2 of 10 that did, and only from 450 °C. Of 28 that gave an oxide, another nitride or nothing, it wrongly grew the conductor in 11 (4 with that crowding), and nothing in 14. With O₂ or O₃ as the only co-reactant, all 12 processes of Co, Cu, Ni and W really gave oxides, but it gave the metal in 7. It was off by a mean 122 K (23% of the absolute temperature; +89 K with its sign) in 11 lowest reported temperatures of growth, most of all on the nitrides, against 79 K for guessing their median. In 11 temperatures of decomposition, many only bounds and none on Cu or Ni, it was off by 264 K (51%; +264 K), or 135 K (26%; +84 K) with graphite, against 66 K. Those figures count as 650 °C the 2 that didn't grow below that, and the 7 that didn't decompose (1 with graphite)."], "members": [{"member": "Al₃Ti(110)", "note": "With shared crowding, 50 K. TiI3 (which is assumed to be as volatile as TiBr3) leaves as fast as its vapour pressure in the model allows at 200 to 275 °C in r²SCAN+rVV10; 200 to 225 °C in optB88-vdW. That rate is an upper bound, and the pressure can be several powers of ten off, so any etching, onset or end of growth there is unsure. Up to 400 °C the film is etched as TiI3 (which is assumed to be as volatile as TiBr3) in only some functionals (150 to 400 °C in RPBE), so that may be their error. Whether the film grows up to 400 °C in rev-vdW-DF2 is reversed if a metal atom can join or leave the film with one halogen, as at a kink. In rev-vdW-DF2 at 200 to 400 °C a dose converts or removes nearly all of the main solid in the one layer within reach, so with a deeper reach it might go on.", "rev-vdW-DF2": 0.0, "r²SCAN+rVV10": 0.0, "optB88-vdW": 0.0, "RPBE": 0.0}, {"member": "γ-TiAl(110)", "note": "TiI3 (which is assumed to be as volatile as TiBr3) leaves as fast as its vapour pressure in the model allows at 200 to 225 °C in r²SCAN+rVV10; 200 to 225 °C in optB88-vdW. That rate is an upper bound, and the pressure can be several powers of ten off, so any etching, onset or end of growth there is unsure. Near or below the simulated amounts of C*, DFT's layers rebuild the face or react, so their saturation is unsure, and a real face may go on reacting.", "rev-vdW-DF2": 0.0, "r²SCAN+rVV10": 0.0, "optB88-vdW": 0.0, "RPBE": 0.0}], "agreement": {"margin": 25.0, "all methods but RPBE": {"on_each_member's_sign": {"agree": 0, "disagree": 0, "too_close_to_tell": 2}, "on_each_pair's_order": {"agree": 0, "disagree": 0, "too_close_to_tell": 1}}, "all methods": {"on_each_member's_sign": {"agree": 0, "disagree": 0, "too_close_to_tell": 2}, "on_each_pair's_order": {"agree": 0, "disagree": 0, "too_close_to_tell": 1}}, "r²SCAN+rVV10 against rev-vdW-DF2": {"on_each_member's_sign": {"agree": 0, "disagree": 0, "too_close_to_tell": 2}, "on_each_pair's_order": {"agree": 0, "disagree": 0, "too_close_to_tell": 1}, "mean_difference": 0.0, "mean_absolute_difference_as_percent_of_the_mean_size": null, "mean_absolute_difference_in_changes_between_members_as_percent_of_their_mean_size": null}, "optB88-vdW against rev-vdW-DF2": {"on_each_member's_sign": {"agree": 0, "disagree": 0, "too_close_to_tell": 2}, "on_each_pair's_order": {"agree": 0, "disagree": 0, "too_close_to_tell": 1}, "mean_difference": 0.0, "mean_absolute_difference_as_percent_of_the_mean_size": null, "mean_absolute_difference_in_changes_between_members_as_percent_of_their_mean_size": null}, "RPBE against rev-vdW-DF2": {"on_each_member's_sign": {"agree": 0, "disagree": 0, "too_close_to_tell": 2}, "on_each_pair's_order": {"agree": 0, "disagree": 0, "too_close_to_tell": 1}, "mean_difference": 0.0, "mean_absolute_difference_as_percent_of_the_mean_size": null, "mean_absolute_difference_in_changes_between_members_as_percent_of_their_mean_size": null}}}]}